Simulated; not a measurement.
{"formula": "CoMn5Se12", "space_group": "C2/m", "property": "plasma frequency and Fermi velocity", "method": {"name": "r²SCAN+rVV10", "program": "The DFT code and BoltzTraP2 26.3.1", "known_error": "In our tests on 28 metals, its plasma frequencies missed the measured ones by 13% in the median and were mostly too high, most of all in the magnets Fe and FeSn, at 1.7 and 2.6 times the measured."}, "notes": ["BoltzTraP2 interpolated the bands from 3496 irreducible k-points. The sums over the Fermi surface are at 300 K, without spin–orbit coupling. The plasma frequency is Drude's, unscreened. All electrons are taken to have one mean free path λ, which isn't calculated. Correlations that make electrons heavier are left out.", "These are the figures of the magnetic order that is given, and can change much with that order.", "The remaining notes are on the crystal's structure and ground state.", "Without a U, r²SCAN+rVV10 can turn an insulating sulfide or selenide with moments into a metal, as r²SCAN did GaV₄S₈ in our tests, though most such metals had no gap in HSE06 either.", "r²SCAN+rVV10 can give a metal moments that are too large, or that the real one lacks, and can choose the wrong order."], "values": {"plasma_frequency_eV": 1.85, "rms_fermi_velocity_1e5_m_per_s": 3.1, "resistivity_times_mean_free_path_1e-16_ohm_m2": 48.4, "lowest_plasma_frequency_eV": 1.41, "highest_plasma_frequency_eV": 2.03, "resistivity_times_mean_free_path_along_best_axis_1e-16_ohm_m2": 39.1, "resistivity_times_mean_free_path_along_worst_axis_1e-16_ohm_m2": 90.5, "spin_polarisation_of_current_percent": 36}, "structure": {"cell": {"a": 6.115, "b": 10.595, "c": 11.629, "beta": 100}, "sites": [["Co", "2a", 0, 0, 0], ["Mn", "2d", 0, 0.5, 0.5], ["Mn", "4g", 0, 0.3333, 0], ["Mn", "4h", 0, 0.1666, 0.5], ["Se", "4i", 0.2071, 0, 0.6224], ["Se", "4i", 0.3624, 0, 0.1176], ["Se", "8j", 0.1229, 0.1617, 0.8824], ["Se", "8j", 0.207, 0.3333, 0.6224]], "relaxed_in": "r²SCAN+rVV10", "starting_structure": "a guess, made by putting other elements into another crystal's structure, and relaxing or resizing it with learned potentials"}, "ground_state": {"method": "r²SCAN+rVV10", "program": "dft", "energy_above_hull_meV_per_atom": 19, "magnetic_order": "ferromagnetic"}, "notes_on_the_results": {"notes": ["The plasma frequency is 2.03 eV along a, 2.02 along b and 1.41 normal to the ab plane, with a root mean square of 1.85.", "The resistivity times λ is 39.1 × 10⁻¹⁶ Ω m² along a, 39.5 along b and 90.5 normal to the ab plane, with a harmonic mean of 48.4.", "The mean plasma frequency is 1.52 eV for the majority spin and 1.04 eV for the minority spin, which add in squares. In these sums the two spins have 0.22 and 0.06 states per eV and atom, with root-mean-square velocities of 2.90 and 3.69 × 10⁵ m/s. With one relaxation time, the current's spin polarisation is 36%, in favour of the majority spin."]}, "run_times": {"this_property": ["r²SCAN+rVV10 single point with band energies, 22 runs (18 atoms, 256 k-points, spin-polarised): from 59 s (bands at 350 k-points) to 4.2 min (bands at 228 k-points) on 16 vCPUs, summing to 41 min.", "BoltzTraP2, band interpolation and Boltzmann transport, 4 runs (18 atoms): from 4 s (15 bands, 72 irreducible k-points) to 8 s (16 bands, 1,276 irreducible k-points) on 4 vCPUs (AMD EPYC), summing to 20 s.", "BoltzTraP2, band interpolation and Boltzmann transport (18 atoms, 16 bands, 3,496 irreducible k-points): 28 s on 32 vCPUs (AMD EPYC).", "Together these used 11 vCPU-hours."]}}